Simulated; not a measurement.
{"formula": "AuTaTe5", "space_group": "Cmcm", "property": "plasma frequency and Fermi velocity", "method": {"name": "r²SCAN+rVV10", "program": "The DFT code and BoltzTraP2 26.3.1", "known_error": "In our tests on 28 metals, its plasma frequencies missed the measured ones by 13% in the median and were mostly too high, most of all in the magnets Fe and FeSn, at 1.7 and 2.6 times the measured."}, "notes": ["BoltzTraP2 interpolated the bands from 4565 irreducible k-points. The sums over the Fermi surface are at 300 K, without spin–orbit coupling. The plasma frequency is Drude's, unscreened. All electrons are taken to have one mean free path λ, which isn't calculated. Correlations that make electrons heavier are left out."], "structure": {"cell": {"a": 3.803, "b": 13.762, "c": 15.798}, "sites": [["Au", "4a", 0, 0, 0], ["Ta", "4c", 0, 0.5025, 0.25], ["Te", "4c", 0, 0.1578, 0.25], ["Te", "8f", 0, 0.1071, 0.6544], ["Te", "8f", 0, 0.395, 0.5875]], "relaxed_in": "r²SCAN+rVV10", "starting_structure": "a guess, made by putting other elements into another crystal's structure, and relaxing or resizing it with learned potentials"}, "values": {"plasma_frequency_eV": 3.74, "rms_fermi_velocity_1e5_m_per_s": 7.05, "resistivity_times_mean_free_path_1e-16_ohm_m2": 26.9, "lowest_plasma_frequency_eV": 1.02, "highest_plasma_frequency_eV": 4.95, "resistivity_times_mean_free_path_along_best_axis_1e-16_ohm_m2": 15.3, "resistivity_times_mean_free_path_along_worst_axis_1e-16_ohm_m2": 229}, "ground_state": {"method": "r²SCAN+rVV10", "program": "dft", "energy_above_hull_meV_per_atom": 0, "magnetic_order": "none"}, "notes_on_the_results": {"notes": ["The plasma frequency is 4.95 eV along c, 4.04 along a and 1.02 along b, with a root mean square of 3.74. On their own k-mesh, these sums have 0.32 states per eV and atom at the Fermi level.", "The resistivity times λ is 15.3 × 10⁻¹⁶ Ω m² along c, 24.1 along a and 229 along b, with a harmonic mean of 26.9."]}, "run_times": {"this_property": ["r²SCAN+rVV10 single point with band energies, 15 runs (14 atoms, 180 k-points): from 18 s (bands at 50 k-points) to 1.8 min (bands at 834 k-points) on 16 vCPUs, summing to 14 min.", "BoltzTraP2, band interpolation and Boltzmann transport, 5 runs (14 atoms, 6 bands): from 4 s (114 irreducible k-points) to 17 s (1,668 irreducible k-points) on 4 vCPUs (AMD EPYC), summing to 36 s.", "BoltzTraP2, band interpolation and Boltzmann transport (14 atoms, 6 bands, 4,565 irreducible k-points): 79 s on 32 vCPUs (AMD EPYC).", "Together these used 4.5 vCPU-hours."]}}